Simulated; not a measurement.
{"property": "segregation of a dopant, solute or vacancy to a planar fault", "host": "AlN", "host_structure": "wurtzite", "fault": "prismatic stacking fault on (1 1 -2 0), with a shift of 1/2[1 -1 0 1]", "guest": "C on a site of Al, at a charge of +1", "series": ["Guests on sites of Al at the prismatic stacking fault on (1 1 -2 0), with a shift of 1/2[1 -1 0 1] in wurtzite AlN"], "definition": "A segregation energy is that of the cell with the guest at a site, less that with it at the reference, 11.8 Å from the fault's middle. A negative one means that the fault binds the guest. The cell has a uniform background of opposite charge, and no free carriers. The record is for this charge alone, which needn't be the stable one.", "method": "r²SCAN, with plane waves and PAW, in a fixed periodic cell of 240 sites, in which the faults lie 23 Å apart and the guest 10.0 Å from its images. The learned potential PET-MAD, which knows no charge, relaxed 24 starts, with the guest or its neighbours pushed off each site. r²SCAN relaxed every atom, from each ideal site and from a form off it, shaken and without symmetry. The plane waves faded out smoothly about a cutoff of 510 eV, with Gaussian smearing of 0.01 eV, and energies are taken to zero width. The k-mesh was 2×2×1, shifted off Γ. The DFT code's search for lower electronic states ran on each final structure, and included magnetic ones. HSE06 and PBEsol repeated the main sites as single points on r²SCAN's structures, at 480 and 480 eV. The structures were scaled by 1.002 for PBEsol, which brings the pure host to that functional's own volume. There is no spin–orbit coupling, and no vibration or temperature. Neighbours are listed out to 2.30 Å, or to 1.22 times the nearest one's distance if that is more.", "known_errors": "No segregation energy has been checked against a measurement. Wider or longer cells moved ten guests' energies by 0.003 eV (3%) on average, and at most by 0.019. A search with about three times the starts, and harder shakes, changed one of 32 cases drawn at random by over 0.01 eV: an interstitial H, by 0.08. None of those guests had a lone pair.", "segregation_energy_on_the_site_nearest_the_fault's_middle_eV": {"r2SCAN": -0.292, "HSE06": -0.235, "PBEsol": -0.121}, "agreement": "The methods agree on the sign. They span 0.171, or 79% of their mean size.", "lowest_site_near_the_fault": {"height_ang": -2.42, "segregation_energy_eV": {"r2SCAN": -0.431, "HSE06": -0.432, "PBEsol": -0.422}}, "sites": [{"height_ang": -0.9, "segregation_energy_eV": {"r2SCAN": -0.292, "HSE06": -0.235, "PBEsol": -0.121}, "r2SCAN": {"without_the_guest": {"neighbours_ang": "1 N at 1.863, 2 N at 1.898, 1 N at 1.947", "bader_charge_e": 2.49}, "neighbours_ang": "1 N at 1.390, 1 N at 1.417, 1 N at 1.431", "move_off_the_site_ang": 0.59, "bader_charge_e": 1.23, "gap_on_a_mesh_that_misses_the_band_edges_eV": 2.62}}, {"height_ang": -2.42, "segregation_energy_eV": {"r2SCAN": -0.431, "HSE06": -0.432, "PBEsol": -0.422}, "r2SCAN": {"without_the_guest": {"neighbours_ang": "1 N at 1.845, 1 N at 1.879, 2 N at 1.895", "bader_charge_e": 2.5}, "neighbours_ang": "1 N at 1.529, 2 N at 1.571, 1 N at 1.595", "move_off_the_site_ang": 0.04, "bader_charge_e": 1.03, "gap_on_a_mesh_that_misses_the_band_edges_eV": 4.91}}, {"height_ang": -3.98, "segregation_energy_eV": {"r2SCAN": 0.031}, "r2SCAN": {"without_the_guest": {"neighbours_ang": "3 N at 1.889, 1 N at 1.899", "bader_charge_e": 2.5}, "neighbours_ang": "1 N at 1.569, 2 N at 1.578, 1 N at 1.581", "move_off_the_site_ang": 0.03, "bader_charge_e": 1.0, "gap_on_a_mesh_that_misses_the_band_edges_eV": 4.79}}, {"height_ang": -5.53, "segregation_energy_eV": {"r2SCAN": -0.025}, "r2SCAN": {"without_the_guest": {"neighbours_ang": "3 N at 1.888, 1 N at 1.900", "bader_charge_e": 2.5}, "neighbours_ang": "2 N at 1.572, 1 N at 1.578, 1 N at 1.584", "move_off_the_site_ang": 0.03, "bader_charge_e": 1.0, "gap_on_a_mesh_that_misses_the_band_edges_eV": 4.9}}, {"height_ang": -10.19, "segregation_energy_eV": {"r2SCAN": 0.002}, "r2SCAN": {"without_the_guest": {"neighbours_ang": "3 N at 1.888, 1 N at 1.900", "bader_charge_e": 2.5}, "neighbours_ang": "1 N at 1.571, 2 N at 1.577, 1 N at 1.583", "move_off_the_site_ang": 0.02, "bader_charge_e": 1.0, "gap_on_a_mesh_that_misses_the_band_edges_eV": 4.82}}, {"height_ang": 11.75, "role": "the reference", "stands_at_eV": 0.0, "r2SCAN": {"without_the_guest": {"neighbours_ang": "3 N at 1.888, 1 N at 1.900", "bader_charge_e": 2.5}, "neighbours_ang": "1 N at 1.571, 2 N at 1.577, 1 N at 1.583", "move_off_the_site_ang": 0.02, "bader_charge_e": 1.0, "gap_on_a_mesh_that_misses_the_band_edges_eV": 4.82}}], "clean_fault_r2SCAN": {"energy_mJ_per_m2": 1136, "expansion_along_the_normal_ang": 0.19, "volume_for_each_site_ang3": 10.49}, "perfect_crystal_r2SCAN": {"space_group": "P6_3mc (186)", "unstrained_cell_to_which_the_indices_refer": {"a_ang": 3.107, "b_ang": 3.107, "c_ang": 4.979, "alpha": 90.0, "beta": 90.0, "gamma": 120.0}, "bulk_modulus_at_fixed_shape_and_sites_GPa": 211, "unstrained_gap_eV": 4.91}, "structures_r2SCAN": {"about": "The atoms are those nearest the guest, in Å from it, with z along the fault's normal.", "cell_ang": [[9.958, 0.0, 0.0], [0.0, 10.763, 0.0], [-2.489, 0.0, 23.493]], "at_a_height_of_-0.9_ang": ["C 0.000 0.000 0.000", "N -1.353 0.167 0.271", "N 0.643 0.910 -0.875", "N 0.646 -1.238 0.315", "N 0.842 0.312 2.455", "Al 0.133 0.153 -2.660", "Al 0.192 -1.366 2.318", "Al 0.138 -2.472 -1.097", "Al -2.280 1.139 -1.095", "Al -2.278 -1.629 0.494", "Al 0.132 2.859 -0.951", "Al 2.648 1.114 -0.975", "Al 2.677 -1.428 0.471", "N -1.739 0.210 -2.626", "N 0.756 -1.596 -2.622", "N -1.731 -2.481 -1.054", "Al -2.212 0.225 2.361", "N -1.690 -1.587 2.275", "N 3.310 0.350 0.533"], "at_the_reference": ["C 0.000 0.000 0.000", "N -1.571 -0.003 0.000", "N 0.520 0.746 1.288", "N 0.520 0.746 -1.288", "N 0.521 -1.495 0.000", "Al -2.396 0.894 1.552", "Al -2.396 0.894 -1.552", "Al -2.396 -1.796 0.000", "Al 2.498 0.864 1.500", "Al 2.498 0.864 -1.500", "Al 2.497 -1.737 0.000", "Al 0.007 -0.043 -3.054", "Al 0.007 -0.043 3.053", "Al 0.006 2.668 -1.492", "Al 0.006 2.668 1.492", "Al 0.006 -2.633 -1.560", "Al 0.006 -2.633 1.560", "N 3.157 -0.005 0.000"]}, "run_times": ["r²SCAN relaxation of the perfect crystal, in the DFT code (4 atoms): 10 s on 8 vCPUs (AMD EPYC).", "a search of a boundary's structures on the learned potential PET-MAD (60 atoms): 63 s on 16 vCPUs (AMD EPYC).", "r²SCAN relaxation of a fault, with single points of it and of the perfect crystal, in the DFT code (60 atoms): 410 s on 16 vCPUs (AMD EPYC).", "a search of a guest's sites and forms on the learned potential PET-MAD (240 atoms): 159 s on 16 vCPUs (AMD EPYC).", "r²SCAN runs of the wide cell without a guest, in the DFT code, 2 runs (240 atoms): 26 to 88 s each on 16 vCPUs (AMD EPYC).", "r²SCAN relaxation and single point of a guest at one site, in the DFT code, 12 runs (240 atoms): 144 to 500 s each on 16 vCPUs (AMD EPYC, Intel Xeon).", "HSE06 single points on r²SCAN's structures, in the DFT code (240 atoms): 1,789 s on 32 vCPUs (AMD EPYC 9755).", "PBEsol search for the perfect crystal's volume, in the DFT code (4 atoms): 4 s on 8 vCPUs (AMD EPYC).", "PBEsol single points on r²SCAN's structures, in the DFT code, 3 runs (240 atoms): 78 to 118 s each on 16 vCPUs (AMD EPYC, Intel Xeon, Intel Xeon 6975P-C)."]}